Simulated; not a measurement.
{"property": "ideal tensile strength", "host": "RuSi", "host_structure": "B2", "load": "tension along [2 1 1]", "series": ["Ideal strengths of B2 RuSi", "The ideal strength of B2 crystals in tension along [2 1 1]"], "definition": "The crystal is stretched along [2 1 1], which is z, with its atoms and the other five stresses relaxed. The x axis is along [0 1 -1]. The ideal strength is the first peak of the true stress against the engineering strain, along a path that keeps the cell's periodicity and the symmetry that the load leaves. It is an upper bound for a crystal with no defects, and real ones usually fail far below it.", "method": "r²SCAN, PBEsol and RPBE each relaxed the crystal and followed its own path, in VASP 6.6.1 (a patched build), in a cell of 2 atoms with 6,750 k-points and Methfessel–Paxton smearing of 0.2 eV. All values are from plane waves to 600 eV and the PAW datasets Ru_sv_GW and Si. Stresses were corrected for the basis's Pulay stress. An optimiser of ours relaxed whatever the load's symmetry leaves free, until what was left should change the stress by about 1% or 0.02 GPa, though a point, even the peak, can be some 6% high where the crystal is about to give way. The highest point was then nudged, within that symmetry, and relaxed again more tightly. A fall of under 2% or 0.12 GPa isn't counted as a peak. The peak is the highest calculated point, so its strain can be off by half a step, and its stress can be about 2% low. The runs had no spin, and at the highest stress a start from parallel moments found no lower state. r²SCAN's path was tested near its highest stress, and further back if it was unstable there. The test took the phonons by finite displacements (Phonopy), at the 16 wavevectors of a supercell of 32 atoms with 162 k-points, and long waves in every direction from the elastic constants under that stress. It misses instabilities at other wavevectors, and any that has healed by that strain. Wavevectors are in the conventional cell's reciprocal vectors. A long wave's stiffness isn't given where a phonon at Γ is imaginary. There is no spin–orbit coupling, zero-point motion or temperature.", "known_errors": "On the cases calculated so far, the main method missed its check against published measurements, most of them taken from abstracts or at second hand: the limit in tension should be at least the strength of the best whiskers, nanowires and sheets, and was 2.4 times that at the median of 31 axes. But it was over 10% below in 5, mostly fcc metals along [1 1 0], whose measurements are themselves doubtful. Over all, the order was right in 84% of the pairs whose measurements differ by over 30%. In a sample of cases, a finer k-mesh with less smearing moved most peaks by under 1%, but several metals' by up to 7%. Where a curve pauses, the mesh can also decide whether that pause counts as the first peak, and so change the value severalfold. Single points in a second code, our DFT code, on the same structures gave most peak stresses within 2%, and all over 1 GPa within 6%. A metal's first slope is less certain than its peak. ", "peak_stress_GPa": {"r2SCAN": 23.2, "PBEsol": 23.6, "RPBE": 19.8}, "agreement": "The methods span 3.8 GPa, or 17% of their mean size.", "strain_at_the_peak_percent": {"r2SCAN": 20.0, "PBEsol": 22.5, "RPBE": 22.5}, "how_the_path_ends": {"r2SCAN, PBEsol and RPBE": "The stress passes through a smooth peak."}, "earlier_instability": "In r²SCAN the path becomes unstable at about 7.1% strain and 15.2 GPa, which is 66% of its highest stress, by a soft phonon at q = (0, 0.5, 0.5). Beyond that the crystal would leave this path. It may fail there, or turn into a less symmetric form that carries more, which wasn't followed.", "peak_stress_over_modulus_under_this_load_r2SCAN": 0.096, "unstrained_crystal": {"space_group": "Pm-3m (221)", "conventional_cell_to_which_the_indices_refer": {"r2SCAN": {"a_ang": 2.913}, "PBEsol": {"a_ang": 2.911}, "RPBE": {"a_ang": 2.948}}, "modulus_under_this_load_from_the_elastic_constants_r2SCAN_GPa": 241, "the_same_from_a_parabola_through_the_path's_first_three_points_r2SCAN_GPa": 233, "structure_r2SCAN": {"cell_ang": [[0.0, -1.682, 2.379], [2.06, 1.682, 1.189], [-2.06, 1.682, 1.189]], "atoms_ang": ["Ru 0.000 0.000 0.000", "Si 0.000 0.841 2.379"]}}, "path_r2SCAN": {"columns": ["strain_percent", "stress_GPa", "energy_meV_per_atom", "volume_change_percent", "strain_along_x_percent", "strain_along_y_percent", "the_Ru–Si_bond_that_stretches_most_ang"], "rows": ["0.0 | 0.0 | 0.0 | 0.0 | 0.0 | 0.0 | 2.523", "1.0 | 2.37 | 0.9 | 0.3 | -0.3 | -0.4 | 2.548", "2.5 | 6.04 | 5.6 | 0.9 | -0.6 | -1.0 | 2.585", "5.0 | 11.5 | 22.2 | 1.9 | -1.2 | -1.7 | 2.648", "7.5 | 16.0 | 47.9 | 3.1 | -1.9 | -2.2 | 2.713", "10.0 | 19.3 | 80.5 | 4.3 | -2.6 | -2.7 | 2.779", "12.5 | 21.3 | 117.5 | 5.4 | -3.4 | -3.0 | 2.845", "15.0 | 22.4 | 156.9 | 6.5 | -4.2 | -3.3 | 2.912", "17.5 | 23.1 | 197.4 | 7.7 | -4.9 | -3.7 | 2.979", "20.0 | 23.2 | 238.0 | 8.8 | -5.6 | -4.0 | 3.047", "22.5 | 23.1 | 278.3 | 9.8 | -6.3 | -4.3 | 3.115", "25.0 | 22.8 | 317.8 | 10.9 | -7.1 | -4.5 | 3.182", "27.5 | 22.4 | 356.3 | 11.9 | -7.8 | -4.8 | 3.249"]}, "tests_of_stability_r2SCAN": {"columns": ["strain_percent", "lowest_phonon", "stiffness_of_the_softest_long_wave_GPa"], "rows": ["5.0 | 2.67 THz at q = (0, 0.5, 0.5) | 72.4", "7.5 | 1.21i THz at q = (0, 0.5, 0.5) | –", "10.0 | 2.99i THz at Γ | –", "15.0 | 4.29i THz at Γ | –"]}, "path_PBEsol_strain_percent_and_stress_GPa": "0.0 -0.03; 1.0 2.41; 2.5 6.11; 5.0 11.5; 7.5 16.0; 10.0 19.2; 12.5 21.2; 15.0 22.5; 17.5 23.3; 20.0 23.4; 22.5 23.6; 25.0 23.5; 27.5 23.3; 30.0 22.6", "path_RPBE_strain_percent_and_stress_GPa": "0.0 0.01; 1.0 2.06; 2.5 5.12; 5.0 9.65; 7.5 13.4; 10.0 16.1; 12.5 17.8; 15.0 18.8; 17.5 19.5; 20.0 19.6; 22.5 19.8; 25.0 19.8; 27.5 19.7; 30.0 19.5; 32.5 17.7", "at_the_highest_stress_r2SCAN": {"space_group": "C2/m (12)", "stresses_xx_yy_zz_yz_xz_xy_GPa_tension_positive": [-0.01, 0.0, 23.2, 0.0, 0.0, 0.0], "bonds_in_the_cell_with_their_lengths_unstrained_and_here_ang": ["2 Ru–Si: 2.52 to 3.05", "1 Ru–Ru: 2.91 to 3.14", "1 Si–Si: 2.91 to 3.14", "2 Ru–Ru: 2.91 to 2.99", "2 Si–Si: 2.91 to 2.99", "4 Ru–Si: 2.52 to 2.50", "2 Ru–Si: 2.52 to 2.44"], "structure": {"cell_ang": [[0.0, -1.615, 2.687], [1.944, 1.615, 1.595], [-1.944, 1.615, 1.595]], "atoms_ang": ["Ru 0.000 0.000 0.000", "Si 0.000 0.808 2.938"]}}, "run_times": ["r²SCAN relaxation of the crystal, in VASP (2 atoms): 210 s on 16 vCPUs (AMD EPYC).", "r²SCAN relaxations along the path, in VASP, 2 runs (2 atoms): 1,350 to 1,399 s each on 16 vCPUs (AMD EPYC, Intel Xeon).", "r²SCAN single point at the peak, and a trial of moments, in VASP (2 atoms): 371 s on 16 vCPUs (AMD EPYC).", "r²SCAN phonons and stiffness of the unstrained crystal, in VASP (32 atoms): 1,200 s on 32 vCPUs (AMD EPYC).", "r²SCAN phonons and stiffness of the strained crystal, in VASP, 4 runs (32 atoms): 3,713 to 7,463 s each on 32 vCPUs (AMD EPYC).", "PBEsol relaxation of the crystal, in VASP (2 atoms): 18 s on 16 vCPUs (AMD EPYC).", "PBEsol relaxations along the path, in VASP (2 atoms): 1,157 s on 16 vCPUs (Intel Xeon).", "RPBE relaxation of the crystal, in VASP (2 atoms): 32 s on 16 vCPUs (AMD EPYC).", "RPBE relaxations along the path, in VASP, 2 runs (2 atoms): 135 to 1,262 s each on 16 vCPUs (AMD EPYC, Intel Xeon)."]}